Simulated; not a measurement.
{"material": "F-43m AlAs(110) on Fd-3m Lu₂Ti₂O₇(110)", "family": "junctions of semiconductors and insulators", "design": {"substrate": "Lu2Ti2O7", "film": "AlAs", "fit": 1}, "method": "One abrupt interface between two stoichiometric slabs in vacuum, at 0 K, with the film strained to the substrate. Indices are on the axes of each space group's standard setting. Each crystal was relaxed beforehand in r²SCAN+rVV10 in VASP. The learned potential PET-MAD ranked its faces and endings, and with D3 chose the arrangement, and but for magnetic metals and some other magnets set the film's thinning and inner displacements and each slab's far face, which DFT holds as they are. r²SCAN+rVV10 in our DFT code (PAW, 480 eV, dipole correction) relaxed up to 6 Å on each side of the interface, and the same atoms of each slab alone, for up to three pairs of endings. The values are those of the pair with the highest work of separation less the cost of its two cuts, which is the potential's less what the bare slabs gain in DFT. Band edges are those of the unstrained bulk crystals in HSE06, plus any spin–orbit shift from r²SCAN in VASP, lined up by the atoms' potentials in each slab's middle, and followed to the interface along any field there.", "check_against_measurements": {"summary": "The valence offsets were compared with published measurements on 103 pairs, whatever face was measured, and the conduction offsets on 40, many of them derived from measured gaps. They were 0.91 and 0.93 eV off (root mean square). Half of the valence offsets were within 0.38 eV, but 19 missed by over 1 eV, and the worst by 3.9 eV. Sorted afterwards, those with a face that is said to be made neutral by a partly filled plane, or with a warning of a field, did no better than predicting no change, and those with a gap of over 6 eV were about 1.2 eV off. The work and the dipole are unchecked. About a fifth of the library was added after this comparison: most of its magnets, ordered alloys and semimetals, every crystal of over 24 atoms, and those with Pr, Nd or a noble gas.", "properties": {"valence offset": {"bar": "missed, with a mean error in a change of 0.92 eV, against a bar of 0.35 and 1.76 for predicting no change", "least_change_taken_as_resolved": "0.95 eV"}, "conduction offset": {"bar": "missed, with a mean error in a change of 0.70 eV, against a bar of 0.35 and 1.42 for predicting no change", "least_change_taken_as_resolved": "0.95 eV"}}}, "known_limit": "Where our DFT code holds a lanthanide's 4f shell in the core, it uses pslibrary's PAW files with an added f projector. That projector was set by agreement with VASP, so a repeat in VASP isn't wholly independent. Our DFT code often warns that a k-mesh, which is shifted off Γ, lacks the crystal's symmetry. For 107 bulk crystals with that warning, the HSE06 gaps were within 0.1 eV of VASP's. Its effect on the slabs is untested.", "warnings": ["The 4f electrons of Lu are held in the core, as for a trivalent atom, by pslibrary's PAW files with an added f projector that was set by agreement with VASP.", "Nothing tests how far the two crystals would react in time, or whether this interface could be grown. Other faces, endings or oxygen contents can give very different values."], "caution": "Some of these results are doubtful; see the notes after them.", "substrate": {"formula": "Lu2Ti2O7", "space_group": "Fd-3m", "lattice_lengths_A": [9.937, 9.937, 9.937], "face": "(110)", "cells_in_the_ending": 1, "outer_planes_before_relaxing": "LuTiO₂, O₂ at 0.6 Å, Lu₂Ti₂O₆ at 2.0 Å (the cut goes through a plane of Lu₂Ti₂O₄, and leaves it partly filled, with LuTiO₂)", "on_the_relaxed_bare_face": "each element's outermost atom lies at a depth of 0.0 Å for O, 0.3 Å for Ti and 0.3 Å for Lu", "hse06_gap_eV": 4.27, "r2scan_rvv10_gap_without_spin_orbit_coupling_eV": 3.05, "spin_orbit_coupling_included": true, "bare_ionisation_energy_eV": 7.09, "bare_electron_affinity_eV": 2.82}, "film": {"formula": "AlAs", "space_group": "F-43m", "lattice_lengths_A": [5.667, 5.667, 5.667], "face": "(110)", "cells_in_the_ending": 1, "outer_planes_before_relaxing": "AlAs, AlAs at 2.0 Å", "on_the_relaxed_bare_face": "each element's outermost atom lies at a depth of 0.0 Å for As and 0.7 Å for Al", "note": "The lattice lengths are the unstrained crystal's, and the bare levels the strained film's.", "hse06_gap_eV": 1.98, "r2scan_rvv10_gap_without_spin_orbit_coupling_eV": 1.76, "spin_orbit_coupling_included": true, "bare_ionisation_energy_eV": 5.79, "bare_electron_affinity_eV": 3.81}, "fit": "3 cells of AlAs(110) on 1 of Lu₂Ti₂O₇(110), with [1-1-2] along [1-10], in 69.8 Å² and 186 atoms; the film is strained by +1.2% and +1.2% in the plane and −0.7% along its normal", "values": {"valence_offset_eV": 1.44, "conduction_offset_eV": -0.85, "work_of_separation_J_per_m2": 0.72, "shortest_distance_across_A": 1.74, "interface_dipole_eV": 0.14, "alignment": "straddling (type I), with the lower conduction edge in AlAs and the higher valence edge in AlAs"}, "standard_errors": {}, "definitions": {"valence_offset_eV": "The film's valence edge less the substrate's.", "conduction_offset_eV": "The film's conduction edge less the substrate's.", "work_of_separation_J_per_m2": "The energy to part the interface into two relaxed slabs, with the film still strained.", "shortest_distance_across_A": "The shortest distance between an atom of the substrate and one of the film.", "interface_dipole_eV": "How far joining raises the film's levels against the substrate's, from where a common vacuum level puts them."}, "search": ["the learned potential PET-MAD, with D3's dispersion, relaxed 32 placings, and has a work of separation of 0.93 J/m² for this one", "Lu₂Ti₂O₇ ends, before relaxing and in one cell of its face, in LuTiO₂, O₂ at 0.6 Å, Lu₂Ti₂O₆ at 2.0 Å (the cut goes through a plane of Lu₂Ti₂O₄, and leaves it partly filled, with LuTiO₂)", "AlAs ends, before relaxing and in one cell of its face, in AlAs, AlAs at 2.0 Å"], "other_endings": [], "bonding": "shortest distance across 1.74 Å (Al–O, the film's atom first); contacts within 1.17 times their covalent radii and 0.7 Å of both atoms' shortest: Al–O 2.9 per nm² at 1.74–1.80 Å, As–O 1.4 per nm² at 1.86 Å, As–Lu 1.4 per nm² at 2.96 Å", "structure": {"cell_A": [[7.027, 0.0, 0.0], [0.0, 9.937, 0.0], [0.0, 0.0, 53.76]], "symbols": "O O Lu Ti O O Lu Lu Ti Ti O O O O O O O O O O Lu Lu Ti Ti O O O O Lu Lu Ti Ti O O O O O O O O O O Lu Lu Ti Ti O O O O Lu Lu Ti Ti O O O O O O O O O O Lu Lu Ti Ti O O O O Lu Lu Ti Ti O O O O O O O O O O Lu Lu Ti Ti O O O O Lu Lu Ti Ti O O O O O O O O O O Lu Lu Ti Ti O O O O Lu Lu Ti Ti O O O O O O O O Lu Ti O O Al As Al As Al As Al As Al As Al As Al As Al As Al As Al As Al As Al As Al As Al As Al As Al As Al As Al As Al As Al As Al As Al As Al As Al As Al As Al As Al As", "substrate_atoms": 132, "positions_from_the_learned_potential_A": [[1.92, 7.41, 7.26], [5.1, 7.41, 7.26], [7.02, 8.84, 7.59], [3.51, 8.39, 7.56], [4.9, 9.9, 7.74], [2.13, 9.89, 7.73], [5.26, 6.29, 9.24], [1.76, 6.29, 9.24], [5.19, 1.1, 9.18], [1.84, 1.09, 9.18], [7.02, 7.7, 9.3], [3.51, 5.11, 9.2], [3.51, 1.99, 9.07], [0.0, 0.98, 8.7], [3.51, 7.9, 9.28], [7.02, 4.83, 9.08], [5.1, 9.93, 10.63], [5.56, 2.56, 10.51], [1.47, 2.56, 10.51], [1.92, 9.93, 10.63], [3.51, 3.63, 10.66], [0.0, 8.56, 11.21], [3.51, 8.68, 11.11], [7.03, 3.84, 10.64], [2.08, 7.5, 11.34], [1.42, 5.02, 11.27], [5.6, 5.02, 11.27], [4.95, 7.5, 11.34], [1.7, 1.4, 12.71], [5.33, 1.4, 12.71], [1.77, 6.14, 12.75], [5.27, 6.14, 12.75], [3.51, 2.57, 12.66], [7.02, 0.06, 12.78], [0.0, 7.04, 12.78], [3.51, 5.46, 12.78], [7.03, 2.93, 12.7], [3.51, 9.61, 12.69], [1.47, 4.97, 14.21], [2.05, 7.45, 14.21], [4.98, 7.45, 14.21], [5.56, 4.97, 14.21], [0.0, 8.69, 14.5], [3.51, 3.73, 14.5], [0.0, 3.73, 14.5], [3.51, 8.69, 14.5], [5.56, 2.48, 14.79], [4.98, 0.0, 14.79], [2.05, 0.0, 14.79], [1.47, 2.48, 14.79], [5.27, 6.21, 16.26], [1.76, 6.21, 16.26], [5.27, 1.24, 16.26], [1.76, 1.24, 16.26], [0.0, 7.45, 16.26], [3.51, 4.97, 16.26], [3.51, 2.08, 16.26], [0.0, 0.41, 16.26], [3.51, 7.86, 16.26], [0.0, 4.56, 16.26], [4.98, 0.0, 17.73], [5.56, 2.48, 17.73], [1.47, 2.48, 17.73], [2.05, 0.0, 17.73], [3.51, 3.73, 18.01], [0.0, 8.69, 18.01], [3.51, 8.69, 18.01], [0.0, 3.73, 18.01], [2.05, 7.45, 18.3], [1.47, 4.97, 18.3], [5.56, 4.97, 18.3], [4.98, 7.45, 18.3], [1.76, 1.24, 19.77], [5.27, 1.24, 19.77], [1.76, 6.21, 19.77], [5.27, 6.21, 19.77], [3.51, 2.48, 19.77], [0.0, 0.0, 19.77], [0.0, 7.04, 19.77], [3.51, 5.38, 19.77], [0.0, 2.89, 19.77], [3.51, 9.53, 19.77], [1.47, 4.97, 21.24], [2.05, 7.45, 21.24], [4.98, 7.45, 21.24], [5.56, 4.97, 21.24], [0.0, 8.69, 21.53], [3.51, 3.73, 21.53], [0.0, 3.73, 21.53], [3.51, 8.69, 21.53], [5.56, 2.48, 21.82], [4.98, 0.0, 21.82], [2.05, 0.0, 21.82], [1.47, 2.48, 21.82], [5.25, 6.29, 23.14], [1.84, 6.36, 23.25], [5.28, 1.2, 23.23], [1.74, 1.19, 23.23], [0.0, 7.5, 23.36], [3.53, 5.01, 23.27], [3.5, 2.07, 23.29], [7.02, 0.47, 23.28], [3.55, 7.88, 23.35], [6.98, 4.6, 23.36], [4.95, 0.02, 24.76], [5.57, 2.51, 24.74], [1.42, 2.5, 24.76], [2.05, 0.02, 24.77], [3.5, 3.59, 24.87], [7.02, 8.63, 25.29], [3.51, 8.84, 25.31], [7.01, 3.69, 24.95], [2.06, 7.5, 25.48], [1.59, 4.95, 25.37], [5.5, 4.92, 25.53], [4.98, 7.53, 25.63], [1.75, 1.25, 26.72], [5.22, 1.28, 26.73], [1.74, 6.12, 26.72], [5.37, 6.16, 26.8], [3.46, 2.7, 26.77], [6.99, 0.13, 26.8], [0.06, 6.93, 26.98], [3.55, 5.81, 27.28], [6.96, 2.91, 26.86], [3.49, 9.78, 26.92], [1.37, 4.84, 28.18], [5.75, 5.06, 28.65], [3.42, 3.93, 28.52], [0.08, 3.61, 28.49], [5.18, 2.38, 28.85], [1.64, 2.37, 28.92], [3.07, 8.17, 45.82], [0.96, 9.16, 46.5], [6.94, 8.42, 44.41], [4.61, 9.26, 44.3], [3.41, 8.41, 42.31], [1.07, 9.23, 42.35], [6.93, 8.42, 40.34], [4.6, 9.25, 40.34], [3.42, 8.42, 38.35], [1.09, 9.25, 38.35], [6.93, 8.42, 36.36], [4.6, 9.25, 36.36], [3.42, 8.42, 34.4], [1.08, 9.23, 34.34], [7.02, 8.45, 32.27], [4.65, 9.25, 32.38], [3.03, 8.3, 30.87], [0.94, 9.11, 30.09], [5.41, 4.86, 45.82], [3.3, 5.85, 46.5], [2.26, 5.11, 44.41], [6.95, 5.95, 44.3], [5.75, 5.09, 42.31], [3.41, 5.92, 42.35], [2.25, 5.1, 40.34], [6.94, 5.94, 40.34], [5.76, 5.1, 38.35], [3.43, 5.94, 38.35], [2.25, 5.1, 36.36], [6.94, 5.94, 36.36], [5.76, 5.14, 34.36], [3.43, 5.95, 34.41], [2.24, 5.09, 32.48], [6.97, 5.97, 32.35], [5.6, 5.25, 30.47], [3.32, 5.95, 30.52], [0.73, 1.55, 45.82], [5.65, 2.54, 46.5], [4.6, 1.8, 44.41], [2.27, 2.63, 44.3], [1.06, 1.78, 42.31], [5.75, 2.61, 42.35], [4.59, 1.79, 40.34], [2.26, 2.63, 40.34], [1.07, 1.79, 38.35], [5.77, 2.63, 38.35], [4.59, 1.79, 36.36], [2.26, 2.63, 36.36], [1.08, 1.76, 34.4], [5.8, 2.65, 34.36], [4.52, 1.74, 32.5], [2.24, 2.61, 32.38], [1.17, 1.55, 30.45], [5.85, 2.66, 30.6]], "relaxed_positions_A": [[1.92, 7.41, 7.26], [5.1, 7.41, 7.26], [7.02, 8.84, 7.59], [3.51, 8.39, 7.56], [4.9, 9.9, 7.74], [2.13, 9.89, 7.73], [5.26, 6.29, 9.24], [1.76, 6.29, 9.24], [5.19, 1.1, 9.18], [1.84, 1.09, 9.18], [7.02, 7.7, 9.3], [3.51, 5.11, 9.2], [3.51, 1.99, 9.07], [0.0, 0.98, 8.7], [3.51, 7.9, 9.28], [7.02, 4.83, 9.08], [5.1, 9.93, 10.63], [5.56, 2.56, 10.51], [1.47, 2.56, 10.51], [1.92, 9.93, 10.63], [3.51, 3.63, 10.66], [0.0, 8.56, 11.21], [3.51, 8.68, 11.11], [7.03, 3.84, 10.64], [2.08, 7.5, 11.34], [1.42, 5.02, 11.27], [5.6, 5.02, 11.27], [4.95, 7.5, 11.34], [1.7, 1.4, 12.71], [5.33, 1.4, 12.71], [1.77, 6.14, 12.75], [5.27, 6.14, 12.75], [3.51, 2.57, 12.66], [7.02, 0.06, 12.78], [0.0, 7.04, 12.78], [3.51, 5.46, 12.78], [7.03, 2.93, 12.7], [3.51, 9.61, 12.69], [1.47, 4.97, 14.21], [2.05, 7.45, 14.21], [4.98, 7.45, 14.21], [5.56, 4.97, 14.21], [0.0, 8.69, 14.5], [3.51, 3.73, 14.5], [0.0, 3.73, 14.5], [3.51, 8.69, 14.5], [5.56, 2.48, 14.79], [4.98, 0.0, 14.79], [2.05, 0.0, 14.79], [1.47, 2.48, 14.79], [5.27, 6.21, 16.26], [1.76, 6.21, 16.26], [5.27, 1.24, 16.26], [1.76, 1.24, 16.26], [0.0, 7.45, 16.26], [3.51, 4.97, 16.26], [3.51, 2.08, 16.26], [0.0, 0.41, 16.26], [3.51, 7.86, 16.26], [0.0, 4.56, 16.26], [4.98, 0.0, 17.73], [5.56, 2.48, 17.73], [1.47, 2.48, 17.73], [2.05, 0.0, 17.73], [3.51, 3.73, 18.01], [0.0, 8.69, 18.01], [3.51, 8.69, 18.01], [0.0, 3.73, 18.01], [2.05, 7.45, 18.3], [1.47, 4.97, 18.3], [5.56, 4.97, 18.3], [4.98, 7.45, 18.3], [1.76, 1.24, 19.77], [5.27, 1.24, 19.77], [1.76, 6.21, 19.77], [5.27, 6.21, 19.77], [3.51, 2.48, 19.77], [0.0, 0.0, 19.77], [0.0, 7.04, 19.77], [3.51, 5.38, 19.77], [0.0, 2.89, 19.77], [3.51, 9.53, 19.77], [1.47, 4.97, 21.24], [2.05, 7.45, 21.24], [4.98, 7.45, 21.24], [5.56, 4.97, 21.24], [0.0, 8.69, 21.53], [3.51, 3.73, 21.53], [0.0, 3.73, 21.53], [3.51, 8.69, 21.53], [5.56, 2.48, 21.82], [4.98, 0.0, 21.82], [2.05, 0.0, 21.82], [1.47, 2.48, 21.82], [5.25, 6.27, 23.2], [1.83, 6.33, 23.24], [5.3, 1.21, 23.26], [1.73, 1.22, 23.28], [0.01, 7.49, 23.32], [3.52, 5.01, 23.18], [3.51, 2.08, 23.24], [7.02, 0.45, 23.24], [3.53, 7.86, 23.32], [7.0, 4.6, 23.31], [4.95, -0.01, 24.73], [5.56, 2.49, 24.72], [1.43, 2.48, 24.72], [2.08, -0.01, 24.74], [3.51, 3.59, 24.8], [7.03, 8.57, 25.27], [3.52, 8.77, 25.29], [6.99, 3.82, 25.06], [2.04, 7.47, 25.44], [1.67, 4.93, 25.2], [5.34, 4.95, 25.22], [5.03, 7.48, 25.5], [1.75, 1.24, 26.61], [5.25, 1.24, 26.59], [1.65, 6.03, 26.66], [5.4, 6.05, 26.7], [3.5, 2.66, 26.68], [7.01, 0.1, 26.72], [0.04, 7.0, 26.89], [3.55, 5.66, 27.11], [6.99, 2.73, 26.76], [3.51, 9.75, 26.88], [1.44, 4.87, 28.22], [5.69, 5.19, 28.61], [3.36, 3.85, 28.39], [-0.03, 3.8, 28.2], [5.2, 2.51, 28.78], [1.74, 2.32, 28.78], [3.03, 8.24, 45.74], [0.93, 9.23, 46.42], [6.91, 8.49, 44.32], [4.58, 9.33, 44.22], [3.37, 8.48, 42.23], [1.03, 9.3, 42.26], [6.89, 8.48, 40.26], [4.56, 9.32, 40.26], [3.38, 8.48, 38.27], [1.05, 9.32, 38.27], [6.89, 8.48, 36.28], [4.56, 9.32, 36.28], [3.38, 8.5, 34.29], [1.03, 9.31, 34.27], [6.96, 8.54, 32.19], [4.58, 9.32, 32.27], [2.99, 8.34, 30.71], [0.88, 9.16, 30.02], [5.38, 4.93, 45.74], [3.27, 5.92, 46.42], [2.22, 5.18, 44.32], [6.92, 6.02, 44.22], [5.71, 5.16, 42.23], [3.37, 5.99, 42.26], [2.21, 5.17, 40.26], [6.91, 6.01, 40.26], [5.72, 5.17, 38.27], [3.39, 6.01, 38.27], [2.21, 5.17, 36.28], [6.91, 6.01, 36.28], [5.73, 5.21, 34.26], [3.4, 6.02, 34.34], [2.22, 5.17, 32.37], [6.95, 6.06, 32.28], [5.58, 5.31, 30.4], [3.3, 6.01, 30.41], [0.69, 1.61, 45.74], [5.61, 2.61, 46.42], [4.56, 1.87, 44.32], [2.23, 2.7, 44.22], [1.03, 1.85, 42.23], [5.71, 2.68, 42.26], [4.55, 1.86, 40.26], [2.22, 2.7, 40.26], [1.04, 1.86, 38.27], [5.74, 2.7, 38.27], [4.55, 1.86, 36.28], [2.22, 2.7, 36.28], [1.05, 1.84, 34.28], [5.76, 2.72, 34.28], [4.48, 1.83, 32.37], [2.2, 2.69, 32.27], [1.15, 1.64, 30.27], [5.87, 2.75, 30.5]], "largest_force_eV_per_A": 0.224}, "notes_on_the_results": {"warnings": ["Lu₂Ti₂O₇'s bare levels, and so the dipole, are those of its partly filled plane, and may be far from a real surface's. So may the line-up, where the crystals hardly bond.", "Relaxation hadn't settled in the joined cell (0.22 eV/Å)."]}, "run_times": ["structure search with the learned potential PET-MAD and D3 (186 atoms): 402 s on 16 vCPUs (AMD EPYC).", "r²SCAN+rVV10 potentials and edges of a bulk crystal in our DFT code (22 atoms): 30 s on 16 vCPUs (AMD EPYC).", "HSE06 band edges of a bulk crystal in our DFT code (22 atoms): 35 s on 60 vCPUs (AMD EPYC).", "r²SCAN+rVV10 potentials and edges of a bulk crystal in our DFT code (2 atoms): 4 s on 16 vCPUs (AMD EPYC).", "HSE06 band edges of a bulk crystal in our DFT code (2 atoms): 6 s on 16 vCPUs (AMD EPYC).", "r²SCAN+rVV10 relaxation of a slab in our DFT code, 4 runs (132 to 186 atoms): 381 to 4,663 s each on 16 vCPUs (AMD EPYC, Intel Xeon).", "r²SCAN+rVV10 single point of a slab in our DFT code, 2 runs (132 to 186 atoms): 155 to 838 s each on 16 vCPUs (AMD EPYC).", "r²SCAN+rVV10 relaxation of a slab in our DFT code (54 atoms): 34 s on 16 vCPUs (Intel Xeon).", "r²SCAN+rVV10 single point of a slab in our DFT code (54 atoms): 26 s on 16 vCPUs (Intel Xeon)."]}